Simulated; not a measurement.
{"series": "Guests in Ta₅N₆, on the N site", "what_changes": "the guest", "about": "These values are gathered from the members' own records, and the series may have further members that aren't given here. A pair of members is compared in the methods that have both. The methods disagree on it if two put it in opposite orders, each by more than any stated margin, and it's otherwise too close to tell if one is within that margin. Signs are counted likewise. A percentage is null where the mean size is within the margin. Agreement between methods doesn't show that they're right.", "quantities": [{"quantity": "the solution energy from the guest's element, with the replaced atom going to its own pure element, in eV", "methods_and_checks": ["Calculated in the DFT code at 0 K, at r²SCAN's structures, which began from a learned potential's search. The other methods are single points. These solution energies haven't been checked against measurements."], "members": [{"member": "Be", "note": "Its own record lists a doubt.", "r²SCAN": 3.21, "PBEsol": 3.26, "RPBE": 2.67, "optB86b-vdW": 3.2}, {"member": "Al", "note": "Its own record lists a doubt.", "r²SCAN": 2.88, "PBEsol": 2.95, "RPBE": 2.55, "optB86b-vdW": 2.88}, {"member": "Si", "note": "Its own record lists a doubt.", "r²SCAN": 4.5, "PBEsol": 4.46, "RPBE": 3.86, "optB86b-vdW": 4.5}, {"member": "Mn", "note": "Its own record lists a doubt.", "r²SCAN": 4.22, "PBEsol": 4.0, "RPBE": 3.41, "optB86b-vdW": 3.91}, {"member": "Fe", "note": "Its own record lists a doubt.", "r²SCAN": 3.4, "PBEsol": 3.62, "RPBE": 3.0, "optB86b-vdW": 3.54}, {"member": "Co", "note": "Its own record lists a doubt.", "r²SCAN": 3.61, "PBEsol": 3.5, "RPBE": 2.92, "optB86b-vdW": 3.42}, {"member": "Ni", "note": "Its own record lists a doubt.", "r²SCAN": 3.12, "PBEsol": 3.21, "RPBE": 2.6, "optB86b-vdW": 3.13}, {"member": "Cu", "note": "Its own record lists a doubt.", "r²SCAN": 3.62, "PBEsol": 3.74, "RPBE": 3.15, "optB86b-vdW": 3.68}, {"member": "Zn", "note": "Its own record lists a doubt.", "r²SCAN": 3.86, "PBEsol": 3.98, "RPBE": 3.47, "optB86b-vdW": 3.93}, {"member": "Ga", "note": "Its own record lists a doubt.", "r²SCAN": 4.55, "PBEsol": 4.54, "RPBE": 4.1, "optB86b-vdW": 4.54}, {"member": "Ge", "note": "Its own record lists a doubt.", "r²SCAN": 5.34, "PBEsol": 5.08, "RPBE": 4.57, "optB86b-vdW": 5.11}, {"member": "Ru", "note": "Its own record lists a doubt.", "r²SCAN": 4.27, "PBEsol": 4.58, "RPBE": 3.78, "optB86b-vdW": 4.43}, {"member": "Rh", "note": "Its own record lists a doubt.", "r²SCAN": 3.6, "PBEsol": 3.74, "RPBE": 3.07, "optB86b-vdW": 3.66}, {"member": "Pd", "note": "Its own record lists a doubt.", "r²SCAN": 3.73, "PBEsol": 3.75, "RPBE": 3.2, "optB86b-vdW": 3.72}, {"member": "Ag", "note": "Its own record lists a doubt.", "r²SCAN": 5.14, "PBEsol": 5.08, "RPBE": 4.61, "optB86b-vdW": 5.07}, {"member": "Cd", "note": "Its own record lists a doubt.", "r²SCAN": 5.33, "PBEsol": 5.58, "RPBE": 5.07, "optB86b-vdW": 5.49}, {"member": "In", "note": "Its own record lists a doubt.", "r²SCAN": 5.77, "PBEsol": 6.01, "RPBE": 5.58, "optB86b-vdW": 5.98}, {"member": "Sn", "note": "Its own record lists a doubt.", "r²SCAN": 6.81, "PBEsol": 6.74, "RPBE": 6.3, "optB86b-vdW": 6.75}, {"member": "Sb", "note": "Its own record lists a doubt.", "r²SCAN": 7.44, "PBEsol": 7.12, "RPBE": 6.59, "optB86b-vdW": 7.14}, {"member": "Os", "note": "Its own record lists a doubt.", "r²SCAN": 5.43, "PBEsol": 5.74, "RPBE": 4.9, "optB86b-vdW": 5.54}, {"member": "Ir", "note": "Its own record lists a doubt.", "r²SCAN": 4.54, "PBEsol": 4.67, "RPBE": 3.94, "optB86b-vdW": 4.54}, {"member": "Pt", "note": "Its own record lists a doubt.", "r²SCAN": 4.12, "PBEsol": 4.2, "RPBE": 3.54, "optB86b-vdW": 4.12}, {"member": "Au", "note": "Its own record lists a doubt.", "r²SCAN": 5.38, "PBEsol": 5.31, "RPBE": 4.77, "optB86b-vdW": 5.28}, {"member": "Bi", "note": "Its own record lists a doubt.", "r²SCAN": 8.6, "PBEsol": 8.32, "RPBE": 7.76, "optB86b-vdW": 8.28}], "agreement": {"margin": 0.05, "PBEsol against r²SCAN": {"on_each_member's_sign": {"agree": 24, "disagree": 0}, "on_each_pair's_order": {"agree": 256, "disagree": 3, "too_close_to_tell": 17}, "mean_difference": 0.0296, "mean_absolute_difference_as_percent_of_the_mean_size": 3.2, "mean_absolute_difference_in_changes_between_members_as_percent_of_their_mean_size": 13.5}, "RPBE against r²SCAN": {"on_each_member's_sign": {"agree": 24, "disagree": 0}, "on_each_pair's_order": {"agree": 258, "disagree": 4, "too_close_to_tell": 14}, "mean_difference": -0.544, "mean_absolute_difference_as_percent_of_the_mean_size": 11.6, "mean_absolute_difference_in_changes_between_members_as_percent_of_their_mean_size": 12.4}, "optB86b-vdW against r²SCAN": {"on_each_member's_sign": {"agree": 24, "disagree": 0}, "on_each_pair's_order": {"agree": 259, "disagree": 2, "too_close_to_tell": 15}, "mean_difference": -0.0262, "mean_absolute_difference_as_percent_of_the_mean_size": 2.3, "mean_absolute_difference_in_changes_between_members_as_percent_of_their_mean_size": 10.9}}}]}